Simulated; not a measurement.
{"property": "segregation of a dopant, solute or vacancy to a planar fault", "host": "Ta", "host_structure": "bcc", "fault": "coherent twin boundary on (1 1 2)", "guest": "Pd on a site of Ta", "series": ["Guests on sites of Ta at the coherent twin boundary on (1 1 2) in bcc Ta"], "definition": "A segregation energy is that of the cell with the guest at a site, less that with it at the reference, 8.8 Å from the fault's middle. A negative one means that the fault binds the guest. The crystal is mirrored across the boundary. As the clean fault relaxed, its two sides moved 0.5 Å sideways from the ideal structure's.", "method": "r²SCAN, with plane waves and PAW, in a fixed periodic cell of 156 sites, in which the faults lie 18 Å apart and the guest 9.3 Å from its images. The learned potential PET-MAD, which knows no charge, relaxed 15 starts, with the guest or its neighbours pushed off each site. r²SCAN relaxed every atom, from each ideal site, keeping each start's symmetry, with each grain's centre held sideways. The plane waves faded out smoothly about a cutoff of 390 eV, with Gaussian smearing of 0.2 eV, and energies are taken to zero width. It was relaxed on 4×4×1 k-points, and its energy is on 7×6×2 (generalised). The DFT code's search for lower electronic states ran on each final structure, on the coarser mesh, and included magnetic ones. PBEsol and RPBE repeated the main sites as single points on r²SCAN's structures, at 360 and 360 eV. The structures were scaled by 0.993 for PBEsol and 1.010 for RPBE, which brings the pure host to that functional's own volume. There is no spin–orbit coupling, and no vibration or temperature. Neighbours are listed out to 3.49 Å, or to 1.22 times the nearest one's distance if that is more.", "known_errors": "These segregation energies haven't been checked against measurements. Wider or longer cells, or denser k-meshes, moved the energies of ten substitutional solutes in nonmagnetic elemental metals by 0.005 eV (5%) on average, and at most by 0.02. Larger cells weren't tried in compounds. A search with three times the starts and no symmetry changed one of 13 cases drawn at random, none of them an interstitial, by over 0.01 eV. That was Ni in TiN, by 0.06, which can leave its site in several directions. A metal's expansion is an estimate, corrected by the finer mesh's stress and a guessed stiffness, and can differ by 0.05 Å from its relaxed structure's.", "segregation_energy_on_the_site_nearest_the_fault's_middle_eV": {"r2SCAN": 0.053, "PBEsol": 0.01, "RPBE": 0.035}, "agreement": "A method is within 0.01 of zero, so the sign is unsure. They span 0.043, or 132% of their mean size.", "sites": [{"height_ang": -0.67, "segregation_energy_eV": {"r2SCAN": 0.053, "PBEsol": 0.01, "RPBE": 0.035}, "r2SCAN": {"without_the_guest": {"neighbours_ang": "1 Ta at 2.810, 2 Ta at 2.856, 2 Ta at 2.862, 1 Ta at 2.909, 4 Ta at 3.054, 1 Ta at 3.258, 2 Ta at 3.385", "bader_charge_e": 0.02}, "neighbours_ang": "3 Ta at 2.827, 1 Ta at 2.842, 1 Ta at 2.848, 1 Ta at 2.853, 2 Ta at 3.062, 2 Ta at 3.091, 1 Ta at 3.218, 2 Ta at 3.391", "move_off_the_site_ang": 0.07, "bader_charge_e": -1.3, "segregation_on_the_coarser_mesh_eV": 0.075}}, {"height_ang": -2.08, "segregation_energy_eV": {"r2SCAN": 0.134, "PBEsol": 0.115, "RPBE": 0.102}, "r2SCAN": {"without_the_guest": {"neighbours_ang": "1 Ta at 2.810, 1 Ta at 2.824, 2 Ta at 2.843, 2 Ta at 2.856, 2 Ta at 2.862, 1 Ta at 3.281, 2 Ta at 3.289, 2 Ta at 3.385", "bader_charge_e": -0.04}, "neighbours_ang": "1 Ta at 2.818, 2 Ta at 2.832, 2 Ta at 2.841, 1 Ta at 2.863, 2 Ta at 2.887, 1 Ta at 3.240, 2 Ta at 3.295, 2 Ta at 3.401", "move_off_the_site_ang": 0.06, "bader_charge_e": -1.32, "segregation_on_the_coarser_mesh_eV": 0.149}}, {"height_ang": -3.38, "segregation_energy_eV": {"r2SCAN": 0.124}, "r2SCAN": {"without_the_guest": {"neighbours_ang": "2 Ta at 2.843, 3 Ta at 2.862, 2 Ta at 2.868, 1 Ta at 2.909, 1 Ta at 3.258, 2 Ta at 3.289, 2 Ta at 3.301, 1 Ta at 3.318", "bader_charge_e": 0.02}, "neighbours_ang": "3 Ta at 2.857, 1 Ta at 2.861, 3 Ta at 2.871, 1 Ta at 2.917, 1 Ta at 3.274, 2 Ta at 3.294, 3 Ta at 3.320", "move_off_the_site_ang": 0.01, "bader_charge_e": -1.32, "segregation_on_the_coarser_mesh_eV": 0.137}}, {"height_ang": -7.44, "segregation_energy_eV": {"r2SCAN": -0.011}, "r2SCAN": {"without_the_guest": {"neighbours_ang": "7 Ta at 2.862, 1 Ta at 2.866, 3 Ta at 3.302, 3 Ta at 3.309", "bader_charge_e": 0.0}, "neighbours_ang": "4 Ta at 2.864, 3 Ta at 2.867, 1 Ta at 2.873, 1 Ta at 3.311, 1 Ta at 3.317, 4 Ta at 3.326", "move_off_the_site_ang": 0.0, "bader_charge_e": -1.33, "segregation_on_the_coarser_mesh_eV": -0.01}}, {"height_ang": -8.79, "role": "the reference", "stands_at_eV": 0.0, "r2SCAN": {"without_the_guest": {"neighbours_ang": "8 Ta at 2.862, 6 Ta at 3.307", "bader_charge_e": 0.0}, "neighbours_ang": "2 Ta at 2.862, 6 Ta at 2.868, 2 Ta at 3.311, 4 Ta at 3.328", "move_off_the_site_ang": 0.0, "bader_charge_e": -1.34}}], "relaxation_volume_at_the_reference_from_the_cell's_pressure_r2SCAN_ang3": -3.9, "clean_fault_r2SCAN": {"energy_mJ_per_m2": 255, "expansion_along_the_normal_ang": 0.04, "volume_for_each_site_ang3": 18.09}, "perfect_crystal_r2SCAN": {"space_group": "Im-3m (229)", "unstrained_cell_to_which_the_indices_refer": {"a_ang": 3.305, "b_ang": 3.305, "c_ang": 3.305, "alpha": 90.0, "beta": 90.0, "gamma": 90.0}, "bulk_modulus_at_fixed_shape_and_sites_GPa": 200}, "structures_r2SCAN": {"about": "The atoms are those nearest the guest, in Å from it, with z along the fault's normal.", "cell_ang": [[0.0, -9.348, 0.0], [8.587, 4.674, 0.0], [0.0, 0.0, 35.15]], "at_a_height_of_-0.67_ang": ["Pd 0.000 0.000 0.000", "Ta 0.838 -2.340 -1.345", "Ta 0.838 2.340 -1.345", "Ta -0.580 0.000 2.768", "Ta -1.062 0.000 -2.636", "Ta 2.846 0.000 0.087", "Ta -2.853 0.000 0.052", "Ta 1.415 -2.322 1.408", "Ta 1.415 2.322 1.408", "Ta -1.459 2.337 1.401", "Ta -1.459 -2.337 1.401", "Ta 1.826 0.000 -2.650", "Ta -2.026 2.364 -1.345", "Ta -2.026 -2.364 -1.345", "Ta 2.284 0.000 2.842", "Ta -3.434 0.000 2.787", "Ta 3.692 -2.323 -1.319", "Ta 3.692 2.323 -1.319", "Ta -0.100 -2.332 -3.977", "Ta -0.100 2.332 -3.977", "Ta -0.002 -4.674 0.081", "Ta 0.353 -2.327 4.089", "Ta 0.353 2.327 4.089", "Ta -3.919 0.000 -2.628", "Ta 4.279 -2.338 1.413", "Ta 4.279 2.338 1.413"], "at_the_reference": ["Pd 0.000 0.000 0.000", "Ta 0.962 0.000 2.696", "Ta -0.962 0.000 -2.696", "Ta 0.952 -2.344 -1.348", "Ta -0.952 2.344 1.348", "Ta 0.952 2.344 -1.348", "Ta -0.952 -2.344 1.348", "Ta 2.870 0.000 -0.001", "Ta -2.870 0.000 0.001", "Ta 1.909 0.000 -2.706", "Ta -1.909 0.000 2.706", "Ta 1.928 -2.352 1.352", "Ta -1.928 2.352 -1.352", "Ta 1.928 2.352 1.352", "Ta -1.928 -2.352 -1.352", "Ta 0.008 -2.333 4.025", "Ta -0.008 -2.333 -4.025", "Ta 0.008 2.333 4.025", "Ta -0.008 2.333 -4.025", "Ta -3.804 2.337 1.337", "Ta 3.811 0.000 2.682", "Ta 3.804 -2.337 -1.337", "Ta -3.804 -2.337 1.337", "Ta -3.811 0.000 -2.682", "Ta 3.804 2.337 -1.337", "Ta 0.000 -4.674 0.000"]}, "run_times": ["r²SCAN relaxation of the perfect crystal, in the DFT code (1 atoms): 18 s on 8 vCPUs (AMD EPYC).", "a search of a boundary's structures on the learned potential PET-MAD (26 atoms): 58 s on 16 vCPUs (AMD EPYC).", "r²SCAN relaxation of a fault, with single points of it and of the perfect crystal, in the DFT code, in which at least one calculation stopped for want of memory (26 atoms): 2,275 s on 16 vCPUs (AMD EPYC).", "a search of a guest's sites and forms on the learned potential PET-MAD (156 atoms): 29 s on 16 vCPUs (Intel Xeon).", "r²SCAN runs of the wide cell without a guest, in the DFT code, 2 runs (156 atoms): 385 to 1,662 s each on 16 vCPUs (AMD EPYC, Intel Xeon).", "r²SCAN relaxation and single point of a guest at one site, in the DFT code, 5 runs (156 atoms): 2,207 to 3,317 s each on 32 vCPUs (AMD EPYC, AMD EPYC 9755, Intel Xeon).", "PBEsol search for the perfect crystal's volume, in the DFT code (1 atoms): 7 s on 8 vCPUs (AMD EPYC).", "PBEsol single points on r²SCAN's structures, in the DFT code, 3 runs (156 atoms): 2,072 to 4,828 s each on 16 vCPUs (AMD EPYC 9755, Intel Xeon, Intel Xeon 6975P-C).", "RPBE search for the perfect crystal's volume, in the DFT code (1 atoms): 6 s on 8 vCPUs (AMD EPYC).", "RPBE single points on r²SCAN's structures, in the DFT code, 3 runs (156 atoms): 2,071 to 2,564 s each on 16 vCPUs (AMD EPYC, Intel Xeon, Intel Xeon 6975P-C)."]}